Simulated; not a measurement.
{"formula": "LaGdS2", "space_group": "R-3m", "property": "orbital make-up of the electronic states", "method": {"name": "r²SCAN, with Löwdin's projections of the states", "program": "our DFT code", "known_error": "In our tests on 61 crystals, our DFT code and VASP agreed within 0.05 eV on a centre and 1 point on a share nine times in ten, but another choice of orbitals often changes a share by 10 to 60% of itself, and typically moves a centre by 0.1 eV, or by 0.3 for an early metal's d and 0.7 for a metal's p."}, "notes": ["Our DFT code projects the states on free atoms' orbitals, made orthogonal by Löwdin's method, and our own script averages over energy, so counts and shares are approximate.", "A shell's centre is the mean energy of the middle 80% of its filled states, over all its element's atoms, and its marks are the means around their 10% and 90% points. Its count includes its share of the bonds, so a formally empty shell has one too.", "r²SCAN puts Gd's filled 4f states about 3 eV too high, and its empty ones too low.", "Energies are from the Fermi level, and states are counted down to −12 eV, or −17 for La 5d, Gd 5d and S 3p. A shell may have gaps between its marks, so its centre is a mean and needn't be a level. Weight in a distant band can pull a mark far out, and the centre too.", "Densities of states are of both spins, and are converged to about 5%, except beside narrow peaks and in dips. Those at the Fermi level are averaged over about 0.1 eV, so beside a steep edge they take in its tail.", "The rest of the states lies in shells that aren't named, such as most elements' outer s, or in no orbital, as between the atoms. Most metals' empty p shells aren't projected on, so their neighbours' counts and shares take in part of that weight.", "The d shells of La and Gd are wide enough to take in part of the neighbours' states, so their weight in the filled states and at the Fermi level can be too high.", "The f shell of La is empty in the free atom, so its count is mixed in from other states, and its weight in the filled states and at the Fermi level depends much on the projection.", "These states are calculated without spin–orbit coupling, which would split Gd 4f.", "The remaining notes are on the crystal's structure and ground state.", "r²SCAN can choose the wrong magnetic order in a metal."], "structure": {"cell": {"a": 4.043, "c": 20.035}, "sites": [["La", "3a", 0, 0, 0], ["Gd", "3b", 0, 0, 0.5], ["S", "6c", 0, 0, 0.2442]], "relaxed_in": "r²SCAN", "starting_structure": "a guess, made by putting other elements into another crystal's structure, and relaxing or resizing it with learned potentials"}, "values": {"filled_shells": {"La 5d": {"electrons_per_atom": 2.2, "centre_eV": null, "lower_mark_eV": null, "upper_mark_eV": -0.3}, "La 4f": {"electrons_per_atom": 0.2, "centre_eV": -2.44, "lower_mark_eV": -5.3, "upper_mark_eV": -0.1}, "Gd 5d": {"electrons_per_atom": 2.1, "centre_eV": null, "lower_mark_eV": null, "upper_mark_eV": -0.4}, "Gd 4f": {"electrons_per_atom": 7.1, "centre_eV": -6.02, "lower_mark_eV": -6.1, "upper_mark_eV": -5.7}, "S 3p": {"electrons_per_atom": 4.5, "centre_eV": -4.93, "lower_mark_eV": -6.0, "upper_mark_eV": -4.1}}, "states_at_the_fermi_level_per_eV_per_atom": 0.53, "mean_states_per_eV_per_atom_in_ranges_from_the_fermi_level": {"−1.5 to 0 eV": 0.31, "−0.3 to 0 eV": 0.48, "0 to 0.3 eV": 0.57, "0 to 1.5 eV": 1.78}, "shares_at_the_fermi_level_percent": {"La 5d": 40, "Gd 5d": 30, "La 4f": 9, "Gd 4f": 8, "S 3p": 6, "the rest": 6}, "states_at_the_fermi_level_per_eV_per_atom_of_its_element": {"La 5d": 0.84, "La 4f": 0.2, "Gd 5d": 0.64, "Gd 4f": 0.17, "S 3p": 0.064}}, "ground_state": {"method": "r²SCAN", "program": "our DFT code", "energy_above_hull_meV_per_atom": 6, "magnetic_order": "antiferromagnetic"}, "notes_on_the_results": {"notes": ["Part of La 5d lies far down, among the s bands, which pull its lower mark down to −10.1 eV, and can pull its centre too, which comes out at −3.41 eV, so neither is given as a value.", "Part of Gd 5d lies far down, among the s bands, which pull its lower mark down to −11.1 eV, and can pull its centre too, which comes out at −4.08 eV, so neither is given as a value.", "Within 1.5 eV of the Fermi level the density of states, per eV and atom and averaged over about 0.1 eV, is highest (5.11) at +1.05 eV. It stays above half of that from +0.93 to +1.28 eV. Within 1.5 eV of the Fermi level it is lowest (0.14) at the lower end of that range."]}, "run_times": {"this_property": ["Our DFT code, r²SCAN single point with density of states (8 atoms, 324 k-points, 1,600-point k-mesh for the density of states, spin-polarised): 81 s on 16 vCPUs (Intel Xeon)."]}}